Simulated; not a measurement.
{"material": "amorphous Al₅₉Si₄₁ oxynitride with 39% N", "family": "silicate, aluminate and oxynitride glasses", "design": {"Al": 59, "Mg": 0, "Sr": 0, "La": 0, "Y": 0, "Sc": 0, "Ta": 0, "Ti": 0, "nitrogen": 39}, "nominal_atomic_percent": {"Al": 24.31, "Si": 16.89, "O": 35.86, "N": 22.93}, "method": "One small cell of this glass, which a learned potential quenched from the melt. r²SCAN in the DFT code relaxed the atoms without spin, in a cell whose volume the potential had set, and HSE06 was run on the result. A gap lies between a cell's highest filled and lowest empty levels at Γ, so tail and defect states count. The formation energy is from the elements' crystals and O₂ and N₂ molecules, with no correction. The quench is many orders of magnitude faster than any real melt's, and the glass has no hydrogen or pores, so a deposited film may be denser or lighter. This composition may crystallise, unmix or lose nitrogen when it is really melted.", "check_against_measurements": "None of these values has been checked against measurements.", "atoms_in_the_cell": {"Al": 18, "N": 18, "O": 28, "Si": 14}, "shows_crystalline_order": false, "formation_energy_ev_per_atom": -2.189, "r2scan_gap_ev": 2.902, "hse06_gap_ev": 3.828, "relaxation": {"converged": true, "steps": 6, "energy_change_ev": -0.113, "largest_force_left_ev_per_angstrom": 0.061}, "structure_from_the_learned_potential": {"cubic_cell_side_angstrom": 9.736, "positions_angstrom": {"Al": [[2.987, 0.125, 1.618], [4.684, 3.23, 3.222], [4.118, 8.15, 9.67], [4.943, 2.552, 6.827], [6.769, 2.804, 1.818], [4.912, 1.671, 9.207], [0.846, 7.737, 1.593], [3.75, 9.664, 4.845], [8.642, 2.568, 3.836], [6.926, 6.751, 8.467], [0.44, 4.444, 4.795], [9.706, 5.439, 8.529], [5.955, 9.214, 7.113], [0.658, 9.67, 3.699], [2.574, 2.214, 4.915], [4.211, 7.312, 7.12], [5.798, 0.001, 2.652], [2.436, 5.026, 6.602]], "N": [[8.585, 6.729, 7.688], [8.564, 3.989, 8.547], [4.356, 6.911, 1.327], [9.284, 5.788, 3.7], [7.634, 9.047, 6.504], [4.149, 5.692, 6.445], [6.524, 3.429, 7.196], [9.43, 8.949, 2.271], [1.833, 7.406, 3.155], [3.801, 2.853, 8.336], [9.55, 8.267, 5.096], [0.487, 9.027, 7.868], [1.604, 4.661, 8.161], [6.327, 5.39, 9.516], [8.793, 3.519, 5.436], [4.036, 9.098, 3.059], [2.19, 8.631, 0.594], [5.504, 7.891, 8.344]], "O": [[0.591, 6.838, 9.717], [6.65, 5.857, 4.838], [5.501, 1.017, 7.692], [8.836, 1.626, 7.267], [6.362, 2.639, 0.102], [6.89, 6.226, 2.285], [1.624, 1.098, 2.199], [5.24, 4.235, 1.914], [4.533, 8.67, 6.025], [5.54, 1.798, 2.682], [4.138, 1.602, 5.452], [2.027, 0.531, 4.723], [4.317, 0.32, 0.447], [2.852, 7.617, 8.165], [1.284, 6.006, 5.547], [1.951, 3.656, 5.537], [1.353, 1.813, 8.606], [8.189, 1.745, 2.169], [0.531, 3.229, 3.232], [6.842, 9.443, 1.289], [4.98, 3.87, 4.775], [4.255, 6.308, 3.886], [8.927, 0.675, 9.716], [6.75, 9.321, 4.045], [2.992, 2.868, 3.237], [9.01, 0.902, 4.436], [7.526, 3.862, 3.083], [2.025, 3.368, 0.807]], "Si": [[8.091, 9.315, 4.906], [5.639, 5.744, 1.319], [3.597, 7.36, 2.846], [0.03, 0.92, 8.367], [1.695, 2.728, 2.221], [6.867, 3.929, 8.799], [1.471, 8.088, 8.915], [8.376, 0.224, 1.435], [8.253, 3.163, 6.979], [5.056, 5.473, 5.054], [0.614, 6.929, 4.328], [9.039, 8.153, 6.898], [7.632, 5.49, 3.547], [2.217, 3.224, 8.839]]}}, "structure_relaxed_by_dft": {"cubic_cell_side_angstrom": 9.736, "positions_angstrom": {"Al": [[2.978, 0.157, 1.59], [4.696, 3.234, 3.214], [4.106, 8.129, 9.673], [4.931, 2.576, 6.817], [6.793, 2.802, 1.805], [4.907, 1.699, 9.198], [0.87, 7.741, 1.605], [3.751, 9.675, 4.829], [8.651, 2.56, 3.833], [6.921, 6.74, 8.441], [0.429, 4.426, 4.822], [9.693, 5.432, 8.527], [5.943, 9.231, 7.138], [0.603, 9.599, 3.799], [2.565, 2.229, 4.882], [4.213, 7.314, 7.123], [5.796, 9.717, 2.611], [2.46, 5.041, 6.602]], "N": [[8.581, 6.737, 7.684], [8.558, 3.995, 8.532], [4.365, 6.911, 1.328], [9.277, 5.772, 3.711], [7.611, 9.053, 6.508], [4.173, 5.693, 6.45], [6.527, 3.404, 7.195], [9.444, 8.94, 2.312], [1.842, 7.388, 3.176], [3.792, 2.883, 8.339], [9.535, 8.251, 5.106], [0.504, 9.023, 7.863], [1.596, 4.691, 8.139], [6.335, 5.393, 9.51], [8.797, 3.477, 5.443], [4.027, 9.098, 3.045], [2.211, 8.626, 0.599], [5.503, 7.897, 8.347]], "O": [[0.588, 6.849, 9.726], [6.656, 5.823, 4.841], [5.463, 1.026, 7.682], [8.826, 1.605, 7.304], [6.367, 2.656, 0.096], [6.887, 6.227, 2.283], [1.648, 1.157, 2.087], [5.243, 4.234, 1.903], [4.518, 8.679, 6.026], [5.565, 1.8, 2.68], [4.126, 1.605, 5.432], [2.016, 0.532, 4.697], [4.337, 0.344, 0.458], [2.858, 7.591, 8.189], [1.28, 5.994, 5.545], [1.962, 3.659, 5.549], [1.345, 1.851, 8.657], [8.21, 1.74, 2.171], [0.551, 3.212, 3.245], [6.883, 9.427, 1.289], [4.95, 3.869, 4.778], [4.275, 6.313, 3.881], [8.967, 0.622, 9.731], [6.712, 9.284, 4.028], [3.001, 2.887, 3.223], [8.959, 0.881, 4.454], [7.515, 3.849, 3.09], [2.031, 3.479, 0.807]], "Si": [[8.037, 9.291, 4.905], [5.642, 5.737, 1.308], [3.607, 7.353, 2.845], [0.056, 0.923, 8.383], [1.708, 2.764, 2.186], [6.869, 3.935, 8.785], [1.47, 8.079, 8.923], [8.41, 0.22, 1.448], [8.255, 3.135, 6.989], [5.065, 5.468, 5.049], [0.605, 6.907, 4.332], [9.023, 8.173, 6.913], [7.626, 5.481, 3.54], [2.21, 3.271, 8.839]]}}, "run_times": ["a learned potential's quench at 7 K/ps in LAMMPS, 4 melts to a run, 4 runs (398 atoms): 4,699 to 4,838 s each on 4 vCPUs (AMD EPYC).", "a learned potential's quench of 6 small cells in LAMMPS (80 atoms): 304 s on 4 vCPUs (AMD EPYC).", "r²SCAN relaxation, 6 runs (78 to 80 atoms): 16 to 49 s each on 16 vCPUs (AMD EPYC, Intel Xeon).", "r²SCAN single point, 6 runs (78 to 80 atoms): 6 to 10 s each on 16 vCPUs (AMD EPYC, Intel Xeon).", "HSE06 single point, 6 runs (78 to 80 atoms): 19 to 32 s each on 16 vCPUs (AMD EPYC, Intel Xeon)."]}